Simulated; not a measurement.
{"material": "Im-3m W(110) on P2₁2₁2₁ Ag₂GeO₃(011)", "family": "metals on semiconductors and insulators", "design": {"substrate": "Ag2GeO3", "film": "W", "fit": 1}, "method": "One abrupt interface between two stoichiometric slabs in vacuum, at 0 K, with the film strained to the substrate. Indices are on the axes of each space group's standard setting. Each crystal was relaxed beforehand in r²SCAN+rVV10 in VASP. The learned potential PET-MAD ranked its faces and endings, and with D3 chose the arrangement, and but for magnetic metals and some other magnets set the film's thinning and inner displacements and each slab's far face, which DFT holds as they are. r²SCAN+rVV10 in our DFT code (PAW, 480 eV, dipole correction) relaxed up to 6 Å on each side of the interface, and the same atoms of each slab alone, for up to three pairs of endings. The values are those of the pair with the highest work of separation less the cost of its two cuts, which is the potential's less what the bare slabs gain in DFT. Band edges are those of the unstrained bulk crystals in HSE06, plus any spin–orbit shift from r²SCAN in VASP, lined up by the atoms' potentials in each slab's middle, and followed to the interface along any field there.", "check_against_measurements": {"summary": "The barriers were compared with published measurements on 249 pairs, whatever face was measured and with a pair's two barriers related by its measured gap, and were 0.45 eV off for electrons and 0.53 for holes (root mean square), with the largest misses on wide gaps. Their differences between two substrates under one metal beat predicting none, though for electrons only narrowly without the gaps of over 5 eV, but those between two metals on one substrate didn't: they were 0.44 eV off against 0.38, though 70% of those measured at 0.2 eV or more had the right sign. The works were compared with those of 62 pairs, mostly from liquid drops on ceramics or glass and then raised by 28% (the median by which the solid metals' calculated surface energies exceed their liquids' measured surface tensions), and were 0.76 J/m² too high on average, most of all on nitrides, SiC and diamond, and their differences were worse than predicting none (1.04 against 0.54 J/m²). The dipole is unchecked. Where two metals' barriers were calculated to differ by 0.65 eV or more, the measured difference was typically a third of that, so a ranking of metals is the calculation's, and may not hold in real contacts. The 25 electron barriers that were calculated at 0.6 eV or less, with 1.5 eV or more for holes, were 0.5 eV too low on average. About a fifth of the library was added after this comparison: most of its magnets, ordered alloys and semimetals, every crystal of over 24 atoms, and those with Pr, Nd or a noble gas. Eleven electron barriers with those metals, seven of them Cr's, were then 0.77 eV off, or 0.43 without Cr on BN, which was 2.2 eV too low. Three more were stopped unfinished.", "properties": {"electron barrier": {"bar": "missed, with an error in a change of substrate of 0.63 eV, against a bar of 0.40 and 1.31 for predicting no change", "least_change_taken_as_resolved": "0.65 eV"}, "hole barrier": {"bar": "missed, with an error in a change of substrate of 0.80 eV, against a bar of 0.40 and 1.71 for predicting no change", "least_change_taken_as_resolved": "0.8 eV"}}, "failed": {"a barrier's change between two metals on one substrate": "an error of 0.44 eV, against a bar of 0.40 and 0.38 for predicting no change", "work of separation": "an error in a change of 1.04 J/m², against a bar of 0.45 and 0.54 for predicting no change"}}, "warnings": ["Nothing tests how far the two crystals would react in time, or whether this interface could be grown. Other faces, endings or oxygen contents can give very different values."], "caution": "Some of these results are doubtful; see the notes after them.", "substrate": {"formula": "Ag2GeO3", "space_group": "P2_12_12_1", "lattice_lengths_A": [4.652, 6.931, 10.489], "face": "(011)", "cells_in_the_ending": 1, "outer_planes_before_relaxing": "Ag, AgO at 0.6 Å, O₂ at 1.1 Å, Ag at 1.4 Å (the cut goes through a plane of Ag₂, and leaves it partly filled, with Ag)", "on_the_relaxed_bare_face": "each element's outermost atom lies at a depth of 0.0 Å for Ag, 0.1 Å for O and 1.0 Å for Ge", "hse06_gap_eV": 1.24, "r2scan_rvv10_gap_without_spin_orbit_coupling_eV": 0.4, "spin_orbit_coupling_included": true, "bare_ionisation_energy_eV": 6.29, "bare_electron_affinity_eV": 5.05}, "film": {"formula": "W", "space_group": "Im-3m", "lattice_lengths_A": [3.159, 3.159, 3.159], "face": "(110)", "cells_in_the_ending": 1, "outer_planes_before_relaxing": "W, W at 2.2 Å", "note": "The lattice lengths are the unstrained crystal's, and the bare levels the strained film's.", "bare_work_function_eV": 4.89}, "fit": "8 cells of W(110) on 1 of Ag₂GeO₃(011), with [1-10] along [100], in 58.5 Å² and 144 atoms; the film is strained by +4.1% and −0.5% in the plane and −1.2% along its normal", "values": {"electron_barrier_eV": -0.05, "hole_barrier_eV": 1.29, "work_of_separation_J_per_m2": 3.55, "shortest_distance_across_A": 1.98, "interface_dipole_eV": -0.11}, "standard_errors": {"electron_barrier_eV": 0.2, "hole_barrier_eV": 0.2, "interface_dipole_eV": 0.2}, "definitions": {"electron_barrier_eV": "The substrate's conduction edge less the Fermi level.", "hole_barrier_eV": "The Fermi level less the substrate's valence edge.", "work_of_separation_J_per_m2": "The energy to part the interface into two relaxed slabs, with the film still strained.", "shortest_distance_across_A": "The shortest distance between an atom of the substrate and one of the film.", "interface_dipole_eV": "How far joining raises the film's levels against the substrate's, from where a common vacuum level puts them.", "standard_errors": "Rough allowances for tied endings, a field in a slab, charge in r²SCAN's bands or a semimetal's gap on the k-mesh. They aren't statistical, and leave out the method's own error."}, "search": ["the learned potential PET-MAD, with D3's dispersion, relaxed 30 placings of 3 pairs of endings, and has a work of separation of 3.27 J/m² for this one", "Ag₂GeO₃ ends, before relaxing and in one cell of its face, in Ag, AgO at 0.6 Å, O₂ at 1.1 Å, Ag at 1.4 Å (the cut goes through a plane of Ag₂, and leaves it partly filled, with Ag)"], "other_endings": ["in the same DFT with Ag₂GeO₃ ending in Ag, Ag at 0.5 Å, O at 1.2 Å, O₂ at 1.6 Å (the cut goes through a plane of Ag₂, and leaves it partly filled, with Ag), which ranks 0.77 J/m² behind: electron barrier 0.28 eV, hole barrier 0.96 eV, dipole −0.24 eV and work of separation 2.80 J/m², with a bare ionisation energy of 6.09 eV for Ag₂GeO₃ and W–O nearest across (its joined cell's furthest atom, of O, moved 2.66 Å; less sure, for a rearranged joined cell, a rearranged bare slab and the start of a reaction or of mixing)", "in the same DFT with Ag₂GeO₃ ending in Ag, Ag at 0.5 Å, O at 1.2 Å, O₂ at 1.6 Å (the cut goes through a plane of Ag₂, and leaves it partly filled, with Ag), which ranks 0.97 J/m² behind: electron barrier −0.42 eV, hole barrier 1.66 eV, dipole +0.27 eV and work of separation 2.60 J/m², with a bare ionisation energy of 6.28 eV for Ag₂GeO₃ and W–O nearest across (its joined cell's furthest atom, of Ag, moved 3.62 Å; less sure, for charge in r²SCAN's own bands, a negative barrier, a rearranged joined cell and a rearranged bare slab)"], "bonding": "shortest distance across 1.98 Å (W–O, the film's atom first); contacts within 1.17 times their covalent radii and 0.7 Å of both atoms' shortest: W–O 15.4 per nm² at 1.98–2.21 Å, W–Ag 8.6 per nm² at 2.68–2.81 Å", "structure": {"cell_A": [[4.652, 0.0, 0.0], [0.0, 12.572, 0.0], [0.0, 0.0, 48.0]], "symbols": "Ag Ag O O O Ag Ge O Ag O Ge O O Ge O Ag O Ge Ag O O O Ag Ag Ag Ag O O O Ag Ge O Ag O Ge O O Ge O Ag O Ge Ag O O O Ag Ag Ag Ag O O O Ag Ge O Ag O Ge O O Ge O Ag O Ge Ag O O O Ag Ag Ag Ag O O O Ag Ge O Ag O Ge O O Ge O Ag O Ge Ag O O O Ag Ag W W W W W W W W W W W W W W W W W W W W W W W W W W W W W W W W W W W W W W W W W W W W W W W W", "substrate_atoms": 96, "positions_from_the_learned_potential_A": [[0.37, 7.54, 6.64], [4.45, 2.34, 6.75], [4.19, 12.02, 6.74], [1.03, 9.47, 6.85], [0.35, 5.51, 6.83], [2.63, 0.51, 7.54], [0.16, 10.71, 7.66], [3.23, 3.9, 8.08], [2.47, 7.94, 8.16], [1.3, 1.93, 8.38], [4.41, 5.2, 8.41], [1.28, 11.47, 8.86], [3.65, 9.9, 8.81], [2.09, 3.23, 9.24], [3.69, 6.48, 9.38], [4.49, 0.91, 9.78], [0.92, 4.5, 9.6], [2.45, 10.63, 9.9], [0.42, 7.95, 10.24], [2.88, 2.67, 10.67], [3.24, 11.9, 10.81], [1.73, 9.46, 10.95], [2.41, 6.06, 11.26], [1.9, 0.74, 11.75], [4.23, 3.88, 11.79], [0.09, 11.12, 12.24], [3.96, 7.63, 12.48], [0.93, 5.25, 12.81], [0.69, 2.04, 12.93], [2.75, 9.23, 13.21], [0.11, 6.58, 13.6], [3.37, 0.17, 13.85], [2.24, 3.74, 13.91], [1.4, 10.7, 14.07], [4.55, 1.42, 14.34], [1.29, 7.52, 14.56], [3.61, 5.85, 14.76], [2.22, 11.95, 14.98], [3.72, 2.67, 15.25], [4.56, 9.64, 15.42], [1.04, 0.63, 15.47], [2.43, 6.79, 15.72], [0.42, 4.15, 16.12], [3.01, 11.34, 16.39], [3.25, 8.12, 16.52], [1.64, 5.74, 16.84], [2.41, 2.25, 17.08], [1.9, 9.49, 17.54], [4.23, 0.06, 17.57], [0.09, 7.3, 18.03], [3.96, 3.81, 18.26], [0.93, 1.43, 18.59], [0.69, 10.79, 18.71], [2.75, 5.41, 18.99], [0.11, 2.76, 19.38], [3.37, 8.92, 19.64], [2.24, 12.49, 19.69], [1.4, 6.88, 19.85], [4.55, 10.17, 20.12], [1.29, 3.7, 20.34], [3.61, 2.03, 20.55], [2.22, 8.13, 20.77], [3.72, 11.42, 21.03], [4.56, 5.81, 21.2], [1.04, 9.38, 21.25], [2.43, 2.97, 21.51], [0.42, 0.33, 21.9], [3.01, 7.51, 22.17], [3.25, 4.3, 22.3], [1.64, 1.92, 22.63], [2.41, 11.0, 22.86], [1.9, 5.67, 23.32], [4.23, 8.81, 23.35], [0.03, 3.68, 23.84], [3.91, 12.53, 24.1], [0.87, 10.18, 24.48], [0.75, 6.99, 24.5], [2.74, 1.7, 24.67], [0.08, 11.53, 25.24], [3.47, 5.2, 25.62], [2.29, 8.78, 25.44], [1.44, 3.33, 25.45], [0.01, 6.46, 25.98], [1.23, 12.49, 26.2], [3.6, 11.07, 26.57], [2.28, 4.35, 26.67], [3.89, 7.88, 26.67], [4.65, 2.04, 26.65], [1.19, 5.75, 27.12], [2.68, 12.51, 27.27], [4.62, 9.64, 28.09], [3.71, 5.29, 29.35], [4.63, 0.44, 29.22], [2.29, 11.62, 29.02], [2.22, 7.96, 28.18], [2.5, 2.35, 28.18], [2.93, 11.52, 41.36], [2.94, 9.94, 39.24], [2.94, 11.52, 37.04], [2.93, 9.95, 34.82], [2.93, 11.51, 32.58], [2.97, 9.95, 30.36], [0.61, 0.51, 41.36], [0.61, 11.52, 39.24], [0.61, 0.52, 37.04], [0.61, 11.52, 34.82], [0.61, 0.51, 32.6], [0.69, 11.51, 30.38], [2.93, 2.09, 41.36], [2.94, 0.52, 39.24], [2.94, 2.09, 37.04], [2.93, 0.51, 34.82], [2.94, 2.1, 32.62], [3.01, 0.52, 30.43], [0.61, 3.66, 41.36], [0.61, 2.09, 39.24], [0.61, 3.66, 37.04], [0.61, 2.07, 34.83], [0.62, 3.65, 32.63], [0.66, 2.04, 30.42], [2.93, 5.23, 41.36], [2.94, 3.66, 39.24], [2.94, 5.23, 37.04], [2.94, 3.65, 34.84], [2.95, 5.23, 32.68], [2.89, 3.73, 30.47], [0.61, 6.8, 41.36], [0.61, 5.23, 39.24], [0.61, 6.8, 37.04], [0.61, 5.23, 34.84], [0.61, 6.8, 32.65], [0.65, 5.23, 30.54], [2.93, 8.37, 41.36], [2.94, 6.8, 39.24], [2.94, 8.37, 37.04], [2.94, 6.81, 34.84], [2.94, 8.38, 32.64], [2.89, 6.76, 30.52], [0.61, 9.94, 41.36], [0.61, 8.37, 39.24], [0.61, 9.95, 37.04], [0.61, 8.38, 34.84], [0.61, 9.94, 32.61], [0.63, 8.4, 30.5]], "relaxed_positions_A": [[0.37, 7.54, 6.64], [4.45, 2.34, 6.75], [4.19, 12.02, 6.74], [1.03, 9.47, 6.85], [0.35, 5.51, 6.83], [2.63, 0.51, 7.54], [0.16, 10.71, 7.66], [3.23, 3.9, 8.08], [2.47, 7.94, 8.16], [1.3, 1.93, 8.38], [4.41, 5.2, 8.41], [1.28, 11.47, 8.86], [3.65, 9.9, 8.81], [2.09, 3.23, 9.24], [3.69, 6.48, 9.38], [4.49, 0.91, 9.78], [0.92, 4.5, 9.6], [2.45, 10.63, 9.9], [0.42, 7.95, 10.24], [2.88, 2.67, 10.67], [3.24, 11.9, 10.81], [1.73, 9.46, 10.95], [2.41, 6.06, 11.26], [1.9, 0.74, 11.75], [4.23, 3.88, 11.79], [0.09, 11.12, 12.24], [3.96, 7.63, 12.48], [0.93, 5.25, 12.81], [0.69, 2.04, 12.93], [2.75, 9.23, 13.21], [0.11, 6.58, 13.6], [3.37, 0.17, 13.85], [2.24, 3.74, 13.91], [1.4, 10.7, 14.07], [4.55, 1.42, 14.34], [1.29, 7.52, 14.56], [3.61, 5.85, 14.76], [2.22, 11.95, 14.98], [3.72, 2.67, 15.25], [4.56, 9.64, 15.42], [1.04, 0.63, 15.47], [2.43, 6.79, 15.72], [0.42, 4.15, 16.12], [3.01, 11.34, 16.39], [3.25, 8.12, 16.52], [1.64, 5.74, 16.84], [2.41, 2.25, 17.08], [1.9, 9.49, 17.54], [4.23, 0.06, 17.57], [0.09, 7.3, 18.03], [3.96, 3.81, 18.26], [0.93, 1.43, 18.59], [0.69, 10.79, 18.71], [2.75, 5.41, 18.99], [0.11, 2.76, 19.38], [3.37, 8.92, 19.64], [2.24, 12.49, 19.69], [1.4, 6.88, 19.85], [4.55, 10.17, 20.12], [1.29, 3.7, 20.34], [3.61, 2.03, 20.55], [2.22, 8.13, 20.77], [3.72, 11.42, 21.03], [4.56, 5.81, 21.2], [1.04, 9.38, 21.25], [2.43, 2.97, 21.51], [0.42, 0.33, 21.9], [3.01, 7.51, 22.17], [3.25, 4.3, 22.3], [1.64, 1.92, 22.63], [2.41, 11.0, 22.86], [1.9, 5.67, 23.32], [4.23, 8.81, 23.35], [0.03, 3.67, 23.83], [3.91, 12.52, 24.1], [0.88, 10.18, 24.48], [0.76, 7.01, 24.5], [2.73, 1.69, 24.65], [0.07, 11.52, 25.25], [3.45, 5.22, 25.58], [2.29, 8.74, 25.4], [1.43, 3.32, 25.46], [0.0, 6.46, 25.97], [1.18, 12.5, 26.25], [3.55, 11.04, 26.55], [2.29, 4.35, 26.67], [3.89, 7.88, 26.68], [4.62, 2.04, 26.63], [1.19, 5.75, 27.11], [2.67, 12.49, 27.27], [4.56, 9.62, 28.11], [3.69, 5.3, 29.31], [4.62, 0.46, 29.21], [2.29, 11.57, 29.05], [2.16, 7.93, 28.16], [2.45, 2.36, 28.2], [2.93, 11.51, 41.35], [2.93, 9.94, 39.23], [2.93, 11.51, 37.03], [2.94, 9.95, 34.81], [2.95, 11.51, 32.57], [2.97, 9.94, 30.37], [0.6, 0.51, 41.35], [0.6, 11.51, 39.23], [0.6, 0.51, 37.03], [0.61, 11.51, 34.81], [0.63, 0.51, 32.58], [0.7, 11.49, 30.37], [2.93, 2.08, 41.35], [2.93, 0.51, 39.23], [2.93, 2.08, 37.03], [2.94, 0.51, 34.8], [2.94, 2.1, 32.6], [3.01, 0.54, 30.43], [0.6, 3.65, 41.35], [0.6, 2.08, 39.23], [0.6, 3.66, 37.03], [0.61, 2.08, 34.82], [0.62, 3.65, 32.6], [0.66, 2.02, 30.42], [2.93, 5.23, 41.35], [2.93, 3.66, 39.23], [2.93, 5.23, 37.03], [2.93, 3.65, 34.83], [2.96, 5.23, 32.65], [2.92, 3.72, 30.46], [0.6, 6.8, 41.35], [0.6, 5.23, 39.23], [0.6, 6.8, 37.03], [0.61, 5.22, 34.82], [0.62, 6.79, 32.62], [0.62, 5.23, 30.49], [2.93, 8.37, 41.35], [2.93, 6.8, 39.23], [2.93, 8.37, 37.03], [2.93, 6.81, 34.83], [2.94, 8.38, 32.62], [2.92, 6.79, 30.5], [0.6, 9.94, 41.35], [0.6, 8.37, 39.23], [0.6, 9.94, 37.03], [0.61, 8.38, 34.83], [0.61, 9.93, 32.59], [0.66, 8.39, 30.49]], "largest_force_eV_per_A": 0.061}, "notes_on_the_results": {"known_limit": "Against measurements of liquid metals on crystals with a gap, this method's works of separation did worse than predicting no change. They are those of ideal, clean faces, and can be many times the measured ones, above all on diamond, SiC and nitrides. ", "warnings": ["Ag₂GeO₃'s bare levels, and so the dipole, are those of its partly filled plane, and may be far from a real surface's. So may the line-up, where the crystals hardly bond.", "The Fermi level has reached r²SCAN's own conduction band, whose carriers hold it back, so the barriers are less sure. The edges are read just behind the relaxed atoms.", "A negative barrier's size isn't reliable, since the edges were corrected after the charge had settled, and the k-mesh misses the band's extremum. It means that there is little or no barrier, and that the other is about the gap.", "The joined cell has rearranged, moving an atom of O in Ag₂GeO₃ by 2.2 Å, and another search could end elsewhere.", "The crystals have begun to react or mix, and the values include that. These atoms have lost at least half of their shortest bonds to their own crystal, and are bonded to the other: 2 O of Ag₂GeO₃ (from Ge to W) and 1 Ag of Ag₂GeO₃ (from O to W)."]}, "run_times": ["structure search with the learned potential PET-MAD and D3 (144 atoms): 466 s on 16 vCPUs (AMD EPYC).", "r²SCAN+rVV10 potentials and edges of a bulk crystal in our DFT code (24 atoms): 10 s on 16 vCPUs (AMD EPYC).", "HSE06 band edges of a bulk crystal in our DFT code (24 atoms): 21 s on 60 vCPUs (AMD EPYC).", "r²SCAN+rVV10 relaxation of a slab in our DFT code, 7 runs (48 to 144 atoms): 35 to 1,041 s each on 16 vCPUs (AMD EPYC).", "r²SCAN+rVV10 single point of a slab in our DFT code, 3 runs (144 atoms): 365 to 464 s each on 60 vCPUs (Intel Xeon).", "r²SCAN+rVV10 single point of a slab in our DFT code, 4 runs (48 to 96 atoms): 24 to 288 s each on 16 vCPUs (AMD EPYC, Intel Xeon)."]}